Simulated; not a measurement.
{"formula": "La6CoCl10", "space_group": "P-1", "property": "Bader charges", "method": {"name": "r²SCAN+rVV10, with Bader's analysis of the density", "program": "our DFT code", "known_error": "In our tests on over 100 crystals, our DFT code's and VASP's mean charges of an element differed by 0.01 e in the median, and by about 0.3 e at most, in perchlorates, where our DFT code's match a calculation with all the electrons."}, "notes": ["Sites are numbered by element in the order of the structure's list, and are given only where an element's atoms differ by 0.05 e or more.", "A Bader charge is not an oxidation state: in a salt it's usually smaller, and in an alloy it also counts how the atoms share the space.", "Our own script averages the atoms' charges, and gives any maximum of the density on a bond between two like atoms of a non-metal or metalloid to those atoms.", "The remaining notes are on the crystal's structure and ground state.", "Without a U, the gap in r²SCAN+rVV10 of a compound with moments on an open d shell can be several times too narrow.", "r²SCAN+rVV10 can choose the wrong magnetic order, or give one to a crystal that really has none."], "caution": "Some of these results are doubtful; see the notes after them.", "structure": {"cell": {"a": 7.57, "b": 8.762, "c": 9.447, "alpha": 119.22, "beta": 107.31, "gamma": 98.57}, "sites": [["La", "2i", -0.0042, 0.8358, 0.6423], ["La", "2i", 0.1248, 0.7655, 0.0417], ["La", "2i", 0.4013, 0.2588, 0.181], ["Co", "1a", 0, 0, 0], ["Cl", "2i", 0.1312, 0.8822, 0.3884], ["Cl", "2i", 0.1589, 0.5758, 0.7021], ["Cl", "2i", 0.2599, 0.4572, 0.0347], ["Cl", "2i", 0.4341, 0.3197, 0.5176], ["Cl", "2i", 0.4429, 0.0441, 0.8328]], "relaxed_in": "r²SCAN+rVV10", "starting_structure": "a guess, made by putting other elements into another crystal's structure, and relaxing or resizing it with learned potentials"}, "values": {"mean_charges_e": null}, "ground_state": {"method": "r²SCAN+rVV10", "program": "our DFT code", "energy_above_hull_meV_per_atom": 44, "magnetic_order": "antiferromagnetic", "kind_of_order_is_decided_in_this_method": false}, "notes_on_the_results": {"notes": ["A run for this analysis departs from the ground state's: a moment differs by 0.99 μB. So one of the two isn't converged, or they are in different states. For that reason its figures, which follow, don't count as the crystal's values.", "Bader charges, in e, as each element's mean: La +1.65, Co −2.15 and Cl −0.78.", "Where an element's atoms differ, their charges by site are: La1 +1.74, La2 +1.51 and La3 +1.71.", "The atoms' regions have mean volumes, in Å³, of: La 23.5, Co 29.6 and Cl 31.3.", "The remaining notes are on the crystal's structure and ground state.", "The crystal's relaxation moved far from the starting structure.", "The magnetic order is undecided, since the lowest states are too close to rank with confidence. The spins lie 7.6 Å or more apart and hardly couple, so they would be paramagnetic at all but the lowest temperatures.", "The gap depends on the order: in r²SCAN+rVV10 and on the same k-points, another state, with a net moment of 1.0 μB per formula unit, has a gap that is 0.08 eV narrower."]}, "run_times": {"this_property": ["Our DFT code, r²SCAN+rVV10 single point with Bader charges (34 atoms, 48 k-points, spin-polarised): 4.1 min on 16 vCPUs (Intel Xeon)."]}}